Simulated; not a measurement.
{"material": "P6₃/mmc BN(0001) on R-3 Te₄O₉(0001)", "family": "junctions of semiconductors and insulators", "design": {"substrate": "Te4O9", "film": "BN", "fit": 1}, "method": "One abrupt interface between two stoichiometric slabs in vacuum, at 0 K, with the film strained to the substrate. Indices are on the axes of each space group's standard setting. Each crystal was relaxed beforehand in r²SCAN+rVV10 in VASP. The learned potential PET-MAD ranked its faces and endings, and with D3 chose the arrangement, and but for magnetic metals and some other magnets set the film's thinning and inner displacements and each slab's far face, which DFT holds as they are. r²SCAN+rVV10 in our DFT code (PAW, 480 eV, dipole correction) relaxed up to 6 Å on each side of the interface, and the same atoms of each slab alone, for up to three pairs of endings. The values are those of the pair with the highest work of separation less the cost of its two cuts, which is the potential's less what the bare slabs gain in DFT. Band edges are those of the unstrained bulk crystals in HSE06, plus any spin–orbit shift from r²SCAN in VASP, lined up by the atoms' potentials in each slab's middle, and followed to the interface along any field there.", "check_against_measurements": {"summary": "The valence offsets were compared with published measurements on 103 pairs, whatever face was measured, and the conduction offsets on 40, many of them derived from measured gaps. They were 0.91 and 0.93 eV off (root mean square). Half of the valence offsets were within 0.38 eV, but 19 missed by over 1 eV, and the worst by 3.9 eV. Sorted afterwards, those with a face that is said to be made neutral by a partly filled plane, or with a warning of a field, did no better than predicting no change, and those with a gap of over 6 eV were about 1.2 eV off. The work and the dipole are unchecked. About a fifth of the library was added after this comparison: most of its magnets, ordered alloys and semimetals, every crystal of over 24 atoms, and those with Pr, Nd or a noble gas.", "properties": {"valence offset": {"bar": "missed, with a mean error in a change of 0.92 eV, against a bar of 0.35 and 1.76 for predicting no change", "least_change_taken_as_resolved": "0.95 eV"}, "conduction offset": {"bar": "missed, with a mean error in a change of 0.70 eV, against a bar of 0.35 and 1.42 for predicting no change", "least_change_taken_as_resolved": "0.95 eV"}}}, "warnings": ["Only those faces of Te₄O₉ that have small cells were tried, so it may have one of lower energy.", "Nothing tests whether the two crystals would react, or whether this interface could be grown. Other faces, endings or oxygen contents can give very different values."], "substrate": {"formula": "Te4O9", "space_group": "R-3", "lattice_lengths_A": [9.298, 9.298, 14.438], "face": "(0001)", "cells_in_the_ending": 1, "outer_planes_before_relaxing": "Te₃O₃, O₆ at 0.5 Å, Te at 1.1 Å, Te at 1.6 Å", "hse06_gap_eV": 3.62, "r2scan_rvv10_gap_without_spin_orbit_coupling_eV": 2.86, "spin_orbit_coupling_included": true, "bare_ionisation_energy_eV": 7.43, "bare_electron_affinity_eV": 3.81}, "film": {"formula": "BN", "space_group": "P6_3/mmc", "lattice_lengths_A": [2.502, 2.502, 6.471], "face": "(0001)", "cells_in_the_ending": 1, "outer_planes_before_relaxing": "BN, BN at 3.2 Å", "note": "The lattice lengths are the unstrained crystal's, and the bare levels the strained film's.", "hse06_gap_eV": 5.52, "r2scan_rvv10_gap_without_spin_orbit_coupling_eV": 4.72, "spin_orbit_coupling_included": false, "bare_ionisation_energy_eV": 7.05, "bare_electron_affinity_eV": 1.53}, "fit": "13 cells of BN(0001) on 1 of Te₄O₉(0001), with [52-70] along [11-20], in 74.9 Å² and 260 atoms; the film is strained by +3.1% and +3.1% in the plane and +0.4% along its normal", "values": {"valence_offset_eV": 0.23, "conduction_offset_eV": 2.12, "work_of_separation_J_per_m2": 0.33, "shortest_distance_across_A": 3.04, "interface_dipole_eV": -0.16, "alignment": "staggered (type II), with the lower conduction edge in Te₄O₉ and the higher valence edge in BN"}, "standard_errors": {}, "definitions": {"valence_offset_eV": "The film's valence edge less the substrate's.", "conduction_offset_eV": "The film's conduction edge less the substrate's.", "work_of_separation_J_per_m2": "The energy to part the interface into two relaxed slabs, with the film still strained.", "shortest_distance_across_A": "The shortest distance between an atom of the substrate and one of the film.", "interface_dipole_eV": "How far joining raises the film's levels against the substrate's, from where a common vacuum level puts them."}, "search": ["the learned potential PET-MAD, with D3's dispersion, relaxed 32 placings, and has a work of separation of 0.38 J/m² for this one", "Te₄O₉ ends, before relaxing and in one cell of its face, in Te₃O₃, O₆ at 0.5 Å, Te at 1.1 Å, Te at 1.6 Å", "BN ends, before relaxing and in one cell of its face, in BN, BN at 3.2 Å"], "other_endings": [], "bonding": "shortest distance across 3.04 Å (B–O, the film's atom first); contacts within 1.17 times their covalent radii and 0.7 Å of both atoms' shortest: none", "structure": {"cell_A": [[9.298, 0.0, 0.0], [-4.649, 8.052, 0.0], [0.0, 0.0, 50.4]], "symbols": "O O O Te Te Te O O O O O O Te Te O O O O O O Te Te Te O O O O O O Te Te Te O O O O O O Te Te O O O O O O Te Te Te O O O O O O Te Te Te O O O O O O Te Te O O O O O O Te Te Te O O O O O O Te Te Te O O O O O O Te Te O O O O O O Te Te Te O O O B N B N B N B N B N B N B N B N B N B N B N B N B N B N B N B N B N B N B N B N B N B N B N B N B N B N B N B N B N B N B N B N B N B N B N B N B N B N B N B N B N B N B N B N B N B N B N B N B N B N B N B N B N B N B N B N B N B N B N B N B N B N B N B N B N B N B N B N B N B N B N B N B N B N B N B N B N B N", "substrate_atoms": 104, "positions_from_the_learned_potential_A": [[1.53, 0.21, 6.69], [4.07, 6.62, 6.7], [8.35, 1.22, 6.7], [7.19, 2.8, 6.98], [3.48, 0.42, 6.97], [3.28, 4.83, 6.97], [1.52, 5.61, 7.1], [-0.55, 3.93, 7.1], [-0.98, 6.56, 7.1], [2.5, 2.9, 7.48], [5.91, 4.44, 7.49], [5.54, 0.71, 7.49], [0.0, 0.0, 7.82], [0.0, 5.37, 8.31], [7.01, 2.43, 8.84], [3.24, 0.77, 8.83], [3.69, 4.86, 8.83], [3.14, 7.74, 9.03], [0.48, 1.47, 9.02], [-3.61, 6.9, 9.02], [2.09, 2.48, 9.3], [5.75, 5.01, 9.3], [6.11, 0.57, 9.3], [-1.53, 5.22, 9.44], [0.64, 6.77, 9.44], [0.9, 4.12, 9.44], [6.18, 2.83, 11.59], [4.01, 1.29, 11.59], [3.76, 3.94, 11.59], [2.55, 5.54, 11.75], [-1.12, 3.08, 11.75], [-1.42, 7.49, 11.75], [1.52, 0.26, 11.96], [4.11, 6.61, 11.96], [8.32, 1.18, 11.96], [-2.27, 5.6, 12.26], [1.34, 7.22, 12.26], [0.93, 3.29, 12.26], [4.65, 2.68, 12.7], [4.65, 8.05, 13.14], [2.27, 5.13, 13.59], [-1.34, 3.52, 13.59], [-0.93, 7.45, 13.59], [3.13, 2.43, 13.89], [5.18, 4.13, 13.89], [5.63, 1.5, 13.89], [-2.55, 5.2, 14.09], [1.12, 7.66, 14.09], [1.42, 3.25, 14.09], [3.12, 7.91, 14.26], [0.64, 1.4, 14.26], [-3.76, 6.8, 14.26], [1.53, 5.51, 16.4], [-0.64, 3.97, 16.4], [-0.89, 6.62, 16.4], [2.55, 0.17, 16.57], [3.53, 5.76, 16.57], [7.88, 2.12, 16.57], [6.17, 2.94, 16.77], [4.11, 1.24, 16.77], [3.67, 3.87, 16.77], [7.03, 0.24, 17.07], [1.34, 1.85, 17.07], [5.58, 5.97, 17.07], [-0.0, 5.37, 17.52], [4.65, 2.68, 17.95], [-2.38, 7.82, 18.4], [3.31, 6.21, 18.4], [-0.93, 2.08, 18.4], [-1.52, 5.11, 18.7], [0.54, 6.81, 18.7], [0.98, 4.18, 18.7], [2.1, 7.88, 18.9], [1.12, 2.29, 18.9], [-3.23, 5.93, 18.9], [3.12, 2.54, 19.07], [5.29, 4.08, 19.07], [5.54, 1.43, 19.07], [1.53, 0.14, 21.24], [4.0, 6.65, 21.24], [8.41, 1.26, 21.24], [7.21, 2.89, 21.34], [3.54, 0.36, 21.33], [3.18, 4.81, 21.33], [1.5, 5.69, 21.64], [-0.48, 3.9, 21.65], [-1.04, 6.52, 21.64], [2.25, 2.95, 21.8], [6.06, 4.61, 21.81], [5.61, 0.48, 21.81], [4.64, 8.05, 22.37], [-0.01, 5.37, 22.84], [6.78, 2.49, 23.16], [3.4, 0.92, 23.16], [3.74, 4.64, 23.16], [3.12, 7.83, 23.59], [0.56, 1.43, 23.59], [-3.71, 6.84, 23.59], [2.12, 2.57, 23.66], [5.81, 4.93, 23.66], [6.01, 0.56, 23.66], [-1.54, 5.17, 23.98], [0.58, 6.8, 23.97], [0.92, 4.14, 23.97], [-0.88, 2.99, 43.7], [6.99, 3.4, 43.71], [6.99, 3.39, 40.32], [-0.88, 2.97, 40.32], [-0.88, 2.98, 36.92], [6.98, 3.39, 36.92], [6.98, 3.39, 33.67], [-0.88, 2.98, 33.67], [-0.87, 2.96, 30.28], [7.0, 3.38, 30.27], [7.06, 3.37, 26.89], [-0.81, 2.95, 26.88], [5.91, 2.37, 43.7], [4.48, 2.78, 43.71], [4.48, 2.77, 40.32], [5.91, 2.35, 40.32], [5.91, 2.36, 36.92], [4.48, 2.77, 36.92], [4.48, 2.77, 33.67], [5.91, 2.36, 33.67], [5.93, 2.34, 30.27], [4.5, 2.75, 30.28], [4.55, 2.75, 26.9], [5.98, 2.34, 26.89], [7.7, 0.51, 43.7], [6.27, 0.92, 43.71], [6.27, 0.91, 40.32], [7.7, 0.49, 40.32], [7.7, 0.5, 36.92], [6.27, 0.91, 36.92], [6.27, 0.91, 33.67], [7.7, 0.5, 33.67], [7.72, 0.49, 30.28], [6.29, 0.9, 30.28], [6.34, 0.89, 26.9], [7.77, 0.48, 26.88], [3.41, 1.75, 43.7], [1.98, 2.16, 43.71], [1.98, 2.15, 40.32], [3.41, 1.73, 40.32], [3.41, 1.74, 36.92], [1.98, 2.15, 36.92], [1.98, 2.15, 33.67], [3.41, 1.74, 33.67], [3.43, 1.72, 30.28], [2.0, 2.14, 30.28], [2.05, 2.13, 26.91], [3.48, 1.71, 26.9], [0.55, 7.94, 43.7], [3.77, 0.3, 43.71], [3.77, 0.29, 40.32], [0.55, 7.93, 40.32], [0.55, 7.93, 36.92], [3.76, 0.29, 36.92], [3.76, 0.29, 33.67], [0.55, 7.93, 33.67], [0.57, 7.92, 30.28], [3.78, 0.28, 30.28], [3.84, 0.26, 26.89], [0.62, 7.91, 26.9], [2.34, 6.08, 43.7], [0.91, 6.5, 43.71], [0.91, 6.48, 40.32], [2.34, 6.07, 40.32], [2.33, 6.07, 36.92], [0.9, 6.49, 36.92], [0.9, 6.49, 33.67], [2.33, 6.07, 33.67], [2.36, 6.06, 30.27], [0.92, 6.47, 30.28], [0.97, 6.46, 26.87], [2.41, 6.05, 26.88], [0.91, 1.13, 43.7], [-0.52, 1.54, 43.71], [-0.52, 1.53, 40.32], [0.91, 1.11, 40.32], [0.9, 1.12, 36.92], [-0.53, 1.53, 36.92], [-0.53, 1.53, 33.67], [0.9, 1.12, 33.67], [0.92, 1.11, 30.28], [-0.51, 1.52, 30.28], [-0.45, 1.51, 26.87], [0.98, 1.1, 26.89], [-1.95, 7.32, 43.7], [-3.38, 7.74, 43.71], [-3.38, 7.72, 40.32], [-1.95, 7.31, 40.32], [-1.96, 7.31, 36.92], [-3.39, 7.72, 36.92], [-3.39, 7.72, 33.67], [-1.96, 7.31, 33.67], [-1.94, 7.3, 30.27], [-3.37, 7.71, 30.27], [-3.31, 7.7, 26.87], [-1.88, 7.29, 26.88], [-0.17, 5.47, 43.7], [-1.6, 5.88, 43.71], [-1.6, 5.86, 40.32], [-0.17, 5.45, 40.32], [-0.17, 5.45, 36.92], [-1.6, 5.87, 36.92], [-1.6, 5.87, 33.67], [-0.17, 5.45, 33.67], [-0.15, 5.44, 30.27], [-1.58, 5.85, 30.28], [-1.52, 5.84, 26.87], [-0.1, 5.43, 26.89], [1.62, 3.61, 43.7], [0.19, 4.02, 43.71], [0.19, 4.0, 40.32], [1.62, 3.59, 40.32], [1.62, 3.59, 36.92], [0.19, 4.01, 36.92], [0.19, 4.01, 33.67], [1.62, 3.59, 33.67], [1.64, 3.58, 30.28], [0.21, 4.0, 30.28], [0.26, 3.99, 26.87], [1.69, 3.57, 26.9], [4.84, 6.7, 43.7], [3.41, 7.12, 43.71], [3.41, 7.1, 40.32], [4.84, 6.69, 40.32], [4.84, 6.69, 36.92], [3.41, 7.1, 36.92], [3.41, 7.1, 33.67], [4.84, 6.69, 33.67], [4.86, 6.68, 30.28], [3.43, 7.09, 30.28], [3.48, 7.08, 26.87], [4.91, 6.67, 26.88], [-2.67, 4.85, 43.7], [5.2, 5.26, 43.71], [5.2, 5.24, 40.32], [-2.67, 4.83, 40.32], [-2.67, 4.83, 36.92], [5.19, 5.25, 36.92], [5.19, 5.25, 33.67], [-2.67, 4.83, 33.67], [-2.65, 4.82, 30.28], [5.21, 5.24, 30.28], [5.27, 5.23, 26.91], [-2.6, 4.81, 26.9], [4.13, 4.23, 43.7], [2.7, 4.64, 43.71], [2.7, 4.62, 40.32], [4.13, 4.21, 40.32], [4.12, 4.21, 36.92], [2.69, 4.63, 36.92], [2.69, 4.63, 33.67], [4.12, 4.21, 33.67], [4.14, 4.2, 30.28], [2.71, 4.61, 30.28], [2.76, 4.61, 26.89], [4.19, 4.19, 26.89]], "relaxed_positions_A": [[1.53, 0.21, 6.69], [4.07, 6.62, 6.7], [8.35, 1.22, 6.7], [7.19, 2.8, 6.98], [3.48, 0.42, 6.97], [3.28, 4.83, 6.97], [1.52, 5.61, 7.1], [-0.55, 3.93, 7.1], [-0.98, 6.56, 7.1], [2.5, 2.9, 7.48], [5.91, 4.44, 7.49], [5.54, 0.71, 7.49], [0.0, 0.0, 7.82], [0.0, 5.37, 8.31], [7.01, 2.43, 8.84], [3.24, 0.77, 8.83], [3.69, 4.86, 8.83], [3.14, 7.74, 9.03], [0.48, 1.47, 9.02], [-3.61, 6.9, 9.02], [2.09, 2.48, 9.3], [5.75, 5.01, 9.3], [6.11, 0.57, 9.3], [-1.53, 5.22, 9.44], [0.64, 6.77, 9.44], [0.9, 4.12, 9.44], [6.18, 2.83, 11.59], [4.01, 1.29, 11.59], [3.76, 3.94, 11.59], [2.55, 5.54, 11.75], [-1.12, 3.08, 11.75], [-1.42, 7.49, 11.75], [1.52, 0.26, 11.96], [4.11, 6.61, 11.96], [8.32, 1.18, 11.96], [-2.27, 5.6, 12.26], [1.34, 7.22, 12.26], [0.93, 3.29, 12.26], [4.65, 2.68, 12.7], [4.65, 8.05, 13.14], [2.27, 5.13, 13.59], [-1.34, 3.52, 13.59], [-0.93, 7.45, 13.59], [3.13, 2.43, 13.89], [5.18, 4.13, 13.89], [5.63, 1.5, 13.89], [-2.55, 5.2, 14.09], [1.12, 7.66, 14.09], [1.42, 3.25, 14.09], [3.12, 7.91, 14.26], [0.64, 1.4, 14.26], [-3.76, 6.8, 14.26], [1.53, 5.51, 16.4], [-0.64, 3.97, 16.4], [-0.89, 6.62, 16.4], [2.55, 0.17, 16.57], [3.53, 5.76, 16.57], [7.88, 2.12, 16.57], [6.17, 2.94, 16.77], [4.11, 1.24, 16.77], [3.67, 3.87, 16.77], [7.03, 0.24, 17.07], [1.34, 1.85, 17.07], [5.58, 5.97, 17.07], [0.0, 5.37, 17.52], [4.65, 2.68, 17.95], [-2.38, 7.82, 18.4], [3.31, 6.21, 18.4], [-0.93, 2.08, 18.4], [-1.52, 5.11, 18.7], [0.54, 6.81, 18.7], [0.98, 4.18, 18.7], [2.1, 7.88, 18.9], [1.12, 2.29, 18.9], [-3.23, 5.93, 18.9], [3.12, 2.54, 19.07], [5.29, 4.08, 19.07], [5.54, 1.43, 19.07], [1.52, 0.14, 21.23], [3.99, 6.66, 21.23], [8.41, 1.26, 21.23], [7.21, 2.88, 21.36], [3.53, 0.37, 21.37], [3.18, 4.81, 21.36], [1.5, 5.67, 21.64], [-0.51, 3.91, 21.63], [-1.02, 6.54, 21.63], [2.29, 2.95, 21.84], [6.04, 4.58, 21.84], [5.59, 0.52, 21.84], [4.64, 8.06, 22.36], [-0.01, 5.37, 22.84], [6.82, 2.46, 23.17], [3.36, 0.92, 23.18], [3.74, 4.69, 23.17], [3.13, 7.81, 23.56], [0.55, 1.43, 23.56], [-3.7, 6.86, 23.56], [2.09, 2.56, 23.69], [5.8, 4.95, 23.68], [6.03, 0.54, 23.69], [-1.54, 5.19, 23.94], [0.6, 6.79, 23.94], [0.91, 4.14, 23.95], [-0.85, 2.97, 43.51], [7.02, 3.38, 43.52], [7.02, 3.37, 40.13], [-0.85, 2.96, 40.13], [-0.85, 2.96, 36.73], [7.01, 3.37, 36.73], [7.01, 3.37, 33.48], [-0.85, 2.96, 33.48], [-0.85, 2.96, 30.22], [7.02, 3.37, 30.23], [7.05, 3.36, 26.96], [-0.82, 2.95, 26.94], [5.95, 2.35, 43.51], [4.52, 2.77, 43.52], [4.52, 2.75, 40.13], [5.95, 2.34, 40.13], [5.94, 2.34, 36.73], [4.51, 2.75, 36.73], [4.51, 2.75, 33.48], [5.94, 2.34, 33.48], [5.94, 2.34, 30.23], [4.51, 2.75, 30.23], [4.54, 2.75, 26.97], [5.97, 2.33, 26.96], [7.73, 0.49, 43.51], [6.3, 0.91, 43.52], [6.3, 0.89, 40.13], [7.73, 0.48, 40.13], [7.73, 0.48, 36.73], [6.3, 0.9, 36.73], [6.3, 0.9, 33.48], [7.73, 0.48, 33.48], [7.73, 0.48, 30.22], [6.3, 0.89, 30.23], [6.33, 0.88, 26.97], [7.76, 0.47, 26.94], [3.44, 1.73, 43.51], [2.01, 2.15, 43.52], [2.01, 2.13, 40.13], [3.44, 1.72, 40.13], [3.44, 1.72, 36.73], [2.01, 2.13, 36.73], [2.01, 2.13, 33.48], [3.44, 1.72, 33.48], [3.44, 1.72, 30.23], [2.01, 2.13, 30.22], [2.04, 2.12, 26.98], [3.47, 1.71, 26.96], [0.58, 7.93, 43.51], [3.8, 0.29, 43.52], [3.8, 0.27, 40.13], [0.58, 7.91, 40.13], [0.58, 7.92, 36.73], [3.8, 0.28, 36.73], [3.8, 0.28, 33.48], [0.58, 7.92, 33.48], [0.58, 7.91, 30.22], [3.8, 0.27, 30.23], [3.83, 0.26, 26.96], [0.61, 7.91, 26.96], [2.37, 6.07, 43.51], [0.94, 6.48, 43.52], [0.94, 6.47, 40.13], [2.37, 6.05, 40.13], [2.37, 6.06, 36.73], [0.94, 6.47, 36.73], [0.94, 6.47, 33.48], [2.37, 6.06, 33.48], [2.37, 6.05, 30.22], [0.94, 6.47, 30.23], [0.97, 6.45, 26.94], [2.4, 6.04, 26.94], [0.94, 1.11, 43.51], [-0.49, 1.53, 43.52], [-0.49, 1.51, 40.13], [0.94, 1.1, 40.13], [0.94, 1.1, 36.73], [-0.5, 1.51, 36.73], [-0.5, 1.51, 33.48], [0.94, 1.1, 33.48], [0.94, 1.1, 30.22], [-0.49, 1.51, 30.23], [-0.46, 1.51, 26.94], [0.97, 1.09, 26.95], [-1.92, 7.31, 43.51], [-3.35, 7.72, 43.52], [-3.35, 7.71, 40.13], [-1.92, 7.29, 40.13], [-1.93, 7.3, 36.73], [-3.36, 7.71, 36.73], [-3.36, 7.71, 33.48], [-1.93, 7.3, 33.48], [-1.92, 7.29, 30.22], [-3.35, 7.71, 30.23], [-3.32, 7.7, 26.94], [-1.89, 7.28, 26.94], [-0.13, 5.45, 43.51], [-1.56, 5.86, 43.52], [-1.56, 5.85, 40.13], [-0.13, 5.43, 40.13], [-0.14, 5.44, 36.73], [-1.57, 5.85, 36.73], [-1.57, 5.85, 33.48], [-0.14, 5.44, 33.48], [-0.14, 5.44, 30.22], [-1.57, 5.85, 30.23], [-1.53, 5.84, 26.94], [-0.1, 5.43, 26.96], [1.65, 3.59, 43.51], [0.22, 4.0, 43.52], [0.22, 3.99, 40.13], [1.66, 3.58, 40.13], [1.65, 3.58, 36.73], [0.22, 3.99, 36.73], [0.22, 3.99, 33.48], [1.65, 3.58, 33.48], [1.65, 3.58, 30.22], [0.22, 3.99, 30.23], [0.25, 3.99, 26.94], [1.68, 3.57, 26.97], [4.87, 6.69, 43.51], [3.44, 7.1, 43.52], [3.44, 7.09, 40.13], [4.87, 6.67, 40.13], [4.87, 6.68, 36.73], [3.44, 7.09, 36.73], [3.44, 7.09, 33.48], [4.87, 6.68, 33.48], [4.87, 6.67, 30.22], [3.44, 7.09, 30.23], [3.47, 7.08, 26.94], [4.9, 6.66, 26.95], [-2.64, 4.83, 43.51], [5.23, 5.24, 43.52], [5.23, 5.23, 40.13], [-2.64, 4.81, 40.13], [-2.64, 4.82, 36.73], [5.23, 5.23, 36.73], [5.23, 5.23, 33.48], [-2.64, 4.82, 33.48], [-2.64, 4.82, 30.22], [5.23, 5.23, 30.22], [5.26, 5.22, 26.97], [-2.61, 4.81, 26.96], [4.16, 4.21, 43.51], [2.73, 4.62, 43.52], [2.73, 4.61, 40.13], [4.16, 4.2, 40.13], [4.15, 4.2, 36.73], [2.72, 4.61, 36.73], [2.72, 4.61, 33.48], [4.15, 4.2, 33.48], [4.16, 4.2, 30.23], [2.73, 4.61, 30.23], [2.75, 4.6, 26.95], [4.19, 4.19, 26.96]], "largest_force_eV_per_A": 0.171}, "notes_on_the_results": {"warnings": ["In the slab of BN, the elements' potentials have shifted from the bulk's by amounts that differ by 0.28 eV, and their mean places its edges."]}, "run_times": ["structure search with the learned potential PET-MAD and D3 (260 atoms): 914 s on 16 vCPUs (AMD EPYC).", "r²SCAN+rVV10 potentials and edges of a bulk crystal in our DFT code, 2 runs (4 to 26 atoms): 3 to 13 s each on 16 vCPUs (AMD EPYC).", "HSE06 band edges of a bulk crystal in our DFT code (26 atoms): 14 s on 60 vCPUs (Intel Xeon).", "HSE06 band edges of a bulk crystal in our DFT code (4 atoms): 4 s on 16 vCPUs (AMD EPYC).", "r²SCAN+rVV10 relaxation of a slab in our DFT code, 3 runs (104 to 260 atoms): 49 to 601 s each on 16 vCPUs (AMD EPYC, Intel Xeon).", "r²SCAN+rVV10 single point of a slab in our DFT code, 3 runs (104 to 260 atoms): 186 to 416 s each on 16 vCPUs (AMD EPYC, Intel Xeon)."]}